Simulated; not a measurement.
{"material": "P4₂/mnm SnO₂(100) on Pnma Sb₂Se₃(100)", "family": "junctions of semiconductors and insulators", "design": {"substrate": "Sb2Se3", "film": "SnO2", "fit": 1}, "method": "One abrupt interface between two stoichiometric slabs in vacuum, at 0 K, with the film strained to the substrate. Each crystal was relaxed beforehand in r²SCAN+rVV10 in VASP. The learned potential PET-MAD ranked its faces and endings, and with D3 chose the arrangement, and but for a ferromagnet set the film's thinning and inner displacements and each slab's far face, which DFT holds as they are. r²SCAN+rVV10 in our DFT code (PAW, 480 eV, dipole correction) relaxed up to 6 Å on each side of the interface, and the same atoms of each slab alone, for up to three pairs of endings. The values are those of the pair with the highest work of separation less what its two cuts cost in the potential. Band edges are those of the unstrained bulk crystals in HSE06, plus any spin–orbit shift from r²SCAN in VASP, lined up by the atoms' potentials in each slab's middle, and followed to the interface along any field there.", "check_against_measurements": {"summary": "The valence offsets were compared with published measurements on 103 pairs, whatever face was measured, and the conduction offsets on 40, many of them derived from measured gaps. They were 0.91 and 0.93 eV off (root mean square). Half of the valence offsets were within 0.38 eV, but 19 missed by over 1 eV, and the worst by 3.9 eV. Sorted afterwards, those with a face that is said to be made neutral by a partly filled plane, or with a warning of a field, did no better than predicting no change, and those with a gap of over 6 eV were about 1.2 eV off. The work and the dipole are unchecked. About a fifth of the library was added after this comparison: most of its magnets, ordered alloys and semimetals, every crystal of over 24 atoms, and those with Pr, Nd or a noble gas.", "properties": {"valence offset": {"bar": "missed, with a mean error in a change of 0.92 eV, against a bar of 0.35 and 1.76 for predicting no change", "least_change_taken_as_resolved": "0.95 eV"}, "conduction offset": {"bar": "missed, with a mean error in a change of 0.70 eV, against a bar of 0.35 and 1.42 for predicting no change", "least_change_taken_as_resolved": "0.95 eV"}}}, "warnings": ["Nothing tests whether the two crystals would react, or whether this interface could be grown. Other faces, endings or oxygen contents can give very different values."], "caution": "Some of these results are doubtful; see the notes after them.", "substrate": {"formula": "Sb2Se3", "space_group": "Pnma", "lattice_lengths_A": [11.993, 3.991, 11.636], "face": "(100)", "cells_in_the_ending": 1, "outer_planes_before_relaxing": "Se, SbSe at 0.9 Å, SbSe at 2.0 Å, SbSe at 3.0 Å", "hse06_gap_eV": 1.34, "spin_orbit_coupling_included": true, "bare_ionisation_energy_eV": 5.47, "bare_electron_affinity_eV": 4.13}, "film": {"formula": "SnO2", "space_group": "P4_2/mnm", "lattice_lengths_A": [4.752, 4.752, 3.205], "face": "(100)", "cells_in_the_ending": 1, "outer_planes_before_relaxing": "O, Sn at 0.9 Å, O at 1.8 Å, O at 2.4 Å", "hse06_gap_eV": 2.85, "spin_orbit_coupling_included": true, "bare_ionisation_energy_eV": 9.13, "bare_electron_affinity_eV": 6.28}, "fit": "6 cells of SnO₂(100) on 2 of Sb₂Se₃(100), with [01-2] along [010], in 92.9 Å² and 224 atoms; the film is strained by +3.2% and −1.5% in the plane and −0.9% along its normal", "values": {"valence_offset_eV": -2.66, "conduction_offset_eV": -1.14, "work_of_separation_J_per_m2": 0.38, "shortest_distance_across_A": 2.23, "interface_dipole_eV": 1.0, "alignment": "staggered (type II), with the lower conduction edge in SnO₂ and the higher valence edge in Sb₂Se₃"}, "standard_errors": {"valence_offset_eV": 0.2, "conduction_offset_eV": 0.2}, "definitions": {"valence_offset_eV": "The film's valence edge less the substrate's.", "conduction_offset_eV": "The film's conduction edge less the substrate's.", "work_of_separation_J_per_m2": "The energy to part the interface into two relaxed slabs, with the film still strained.", "shortest_distance_across_A": "The shortest distance between an atom of the substrate and one of the film.", "interface_dipole_eV": "How far joining raises the film's levels against the substrate's, from where a common vacuum level puts them.", "standard_errors": "Rough allowances for tied endings, a field in a slab or charge in r²SCAN's bands. They aren't statistical, and leave out the method's own error."}, "search": ["the learned potential PET-MAD, with D3's dispersion, relaxed 32 placings, and has a work of separation of 0.39 J/m² for this one", "Sb₂Se₃ ends, before relaxing and in one cell of its face, in Se, SbSe at 0.9 Å, SbSe at 2.0 Å, SbSe at 3.0 Å", "SnO₂ ends, before relaxing and in one cell of its face, in O, Sn at 0.9 Å, O at 1.8 Å, O at 2.4 Å"], "other_endings": [], "bonding": "shortest distance across 2.23 Å (O–Sb, the film's atom first); contacts within 1.17 times their covalent radii and 0.7 Å of both atoms' shortest: O–Sb 1.1 per nm² at 2.23 Å, Sn–Se 2.2 per nm² at 2.71–2.81 Å", "structure": {"cell_A": [[7.983, 0.0, 0.0], [0.0, 11.636, 0.0], [0.0, 0.0, 57.6]], "symbols": "Se Sb Se Se Sb Sb Se Se Sb Se Se Sb Se Se Sb Sb Se Se Sb Se Se Sb Se Se Sb Sb Se Se Sb Se Se Sb Se Se Sb Sb Se Se Sb Se Se Sb Se Se Sb Sb Se Se Sb Se Se Sb Se Se Sb Sb Se Se Sb Se Se Sb Se Se Sb Sb Se Se Sb Se Se Sb Se Se Sb Sb Se Se Sb Se O Sn O O Sn O O Sn O O Sn O O Sn O O Sn O O Sn O O Sn O O Sn O O Sn O O Sn O O Sn O O Sn O O Sn O O Sn O O Sn O O Sn O O Sn O O Sn O O Sn O O Sn O O Sn O O Sn O O Sn O O Sn O O Sn O O Sn O O Sn O O Sn O O Sn O O Sn O O Sn O O Sn O O Sn O O Sn O O Sn O O Sn O O Sn O O Sn O O Sn O O Sn O O Sn O O Sn O O Sn O O Sn O O Sn O O Sn O O Sn O", "substrate_atoms": 80, "positions_from_the_learned_potential_A": [[0.99, 2.22, 7.19], [2.99, 0.53, 8.06], [2.99, 5.28, 8.01], [1.0, 10.08, 9.19], [0.99, 4.04, 9.25], [2.99, 7.88, 10.17], [2.99, 1.49, 10.44], [0.99, 6.42, 11.27], [0.99, 11.21, 11.52], [2.99, 9.39, 12.34], [1.0, 3.57, 13.3], [2.99, 5.38, 14.08], [2.99, 0.63, 14.29], [1.0, 7.3, 15.18], [1.0, 2.0, 15.46], [2.99, 9.64, 16.18], [2.99, 4.33, 16.46], [1.0, 11.0, 17.35], [1.0, 6.26, 17.56], [2.99, 8.07, 18.34], [1.0, 2.25, 19.29], [2.99, 0.44, 20.07], [2.99, 5.18, 20.28], [1.0, 10.15, 21.17], [1.0, 3.82, 21.45], [2.99, 7.81, 22.17], [2.99, 1.49, 22.45], [1.0, 6.45, 23.34], [1.0, 11.2, 23.56], [2.99, 9.39, 24.33], [1.11, 3.73, 25.28], [3.13, 5.52, 26.28], [3.12, 0.66, 26.2], [1.13, 7.24, 27.22], [1.11, 2.31, 27.47], [3.2, 10.21, 27.86], [3.12, 4.13, 28.49], [1.24, 11.16, 29.3], [0.96, 6.09, 29.73], [2.81, 7.67, 30.7], [4.99, 2.22, 7.19], [6.98, 0.53, 8.06], [6.98, 5.28, 8.01], [4.99, 10.08, 9.19], [4.98, 4.04, 9.25], [6.98, 7.88, 10.17], [6.98, 1.49, 10.44], [4.99, 6.42, 11.27], [4.98, 11.21, 11.52], [6.99, 9.39, 12.34], [4.99, 3.57, 13.3], [6.99, 5.38, 14.08], [6.99, 0.63, 14.29], [4.99, 7.3, 15.18], [4.99, 2.0, 15.46], [6.99, 9.64, 16.18], [6.99, 4.33, 16.46], [4.99, 11.0, 17.35], [4.99, 6.26, 17.56], [6.99, 8.07, 18.34], [4.99, 2.25, 19.29], [6.99, 0.44, 20.07], [6.99, 5.18, 20.28], [4.99, 10.15, 21.17], [4.99, 3.82, 21.45], [6.99, 7.81, 22.17], [6.99, 1.49, 22.45], [4.99, 6.45, 23.34], [4.99, 11.2, 23.56], [6.99, 9.39, 24.33], [5.09, 3.63, 25.26], [7.08, 5.57, 26.29], [7.1, 0.74, 26.19], [5.1, 7.21, 27.61], [5.09, 2.25, 27.43], [7.19, 10.26, 27.82], [7.01, 4.07, 28.46], [5.2, 11.05, 29.41], [5.19, 6.7, 30.29], [7.48, 8.26, 30.15], [3.0, 7.29, 50.41], [4.67, 6.79, 49.39], [3.95, 8.66, 48.52], [3.91, 5.68, 47.89], [2.04, 5.89, 47.0], [5.51, 8.05, 46.09], [2.85, 7.08, 45.56], [4.7, 6.85, 44.65], [3.87, 8.53, 43.7], [3.87, 5.63, 43.24], [2.04, 5.88, 42.29], [5.52, 8.07, 41.35], [2.86, 7.1, 40.88], [4.7, 6.85, 39.94], [3.87, 8.53, 38.99], [3.87, 5.63, 38.53], [2.04, 5.88, 37.58], [5.52, 8.07, 36.64], [2.84, 7.06, 36.11], [4.73, 6.85, 35.24], [3.86, 8.58, 34.35], [4.03, 5.7, 33.74], [2.14, 5.85, 32.88], [5.35, 7.99, 32.03], [3.0, 1.47, 50.41], [4.67, 0.98, 49.39], [3.95, 2.84, 48.52], [3.91, 11.5, 47.89], [2.04, 0.07, 47.0], [5.51, 2.23, 46.09], [2.85, 1.27, 45.56], [4.7, 1.03, 44.65], [3.87, 2.72, 43.7], [3.87, 11.44, 43.24], [2.04, 0.06, 42.29], [5.52, 2.26, 41.35], [2.86, 1.29, 40.88], [4.7, 1.03, 39.94], [3.87, 2.72, 38.99], [3.87, 11.44, 38.53], [2.04, 0.06, 37.58], [5.52, 2.24, 36.65], [2.84, 1.27, 36.14], [4.69, 1.04, 35.26], [3.91, 2.73, 34.31], [3.89, 11.55, 33.78], [1.98, 0.08, 32.87], [5.72, 2.49, 31.74], [5.66, 5.35, 50.41], [7.33, 4.85, 49.39], [6.61, 6.72, 48.52], [6.57, 3.74, 47.89], [4.7, 3.95, 47.0], [0.19, 6.11, 46.09], [5.51, 5.14, 45.56], [7.36, 4.91, 44.65], [6.53, 6.59, 43.7], [6.53, 3.69, 43.24], [4.7, 3.94, 42.29], [0.2, 6.13, 41.35], [5.52, 5.17, 40.88], [7.36, 4.91, 39.94], [6.53, 6.59, 38.99], [6.53, 3.69, 38.53], [4.7, 3.94, 37.58], [0.21, 6.14, 36.64], [5.54, 5.15, 36.14], [7.39, 4.93, 35.23], [6.6, 6.67, 34.31], [6.62, 3.78, 33.73], [4.7, 3.85, 32.85], [0.33, 6.01, 31.91], [5.66, 11.17, 50.41], [7.33, 10.67, 49.39], [6.61, 0.9, 48.52], [6.57, 9.56, 47.89], [4.7, 9.77, 47.0], [0.19, 0.29, 46.09], [5.51, 10.96, 45.56], [7.36, 10.73, 44.65], [6.53, 0.78, 43.7], [6.53, 9.5, 43.24], [4.7, 9.76, 42.29], [0.2, 0.32, 41.35], [5.52, 10.98, 40.88], [7.36, 10.73, 39.94], [6.53, 0.78, 38.99], [6.53, 9.5, 38.53], [4.7, 9.76, 37.58], [0.19, 0.3, 36.62], [5.5, 10.93, 36.1], [7.34, 10.73, 35.2], [6.53, 0.8, 34.29], [6.55, 9.63, 33.58], [4.58, 9.75, 32.89], [0.34, 0.58, 31.79], [0.34, 3.41, 50.41], [2.01, 2.92, 49.39], [1.29, 4.78, 48.52], [1.25, 1.8, 47.89], [7.36, 2.01, 47.0], [2.85, 4.17, 46.09], [0.19, 3.21, 45.56], [2.04, 2.97, 44.65], [1.21, 4.65, 43.7], [1.21, 1.75, 43.24], [7.36, 2.0, 42.29], [2.86, 4.2, 41.35], [0.2, 3.23, 40.88], [2.04, 2.97, 39.94], [1.21, 4.65, 38.99], [1.21, 1.75, 38.53], [7.36, 2.0, 37.58], [2.87, 4.19, 36.65], [0.19, 3.21, 36.13], [2.05, 2.99, 35.25], [1.3, 4.72, 34.34], [1.27, 1.88, 33.74], [7.32, 1.97, 32.86], [3.06, 4.35, 31.81], [0.34, 9.23, 50.41], [2.01, 8.73, 49.39], [1.29, 10.6, 48.52], [1.25, 7.62, 47.89], [7.36, 7.83, 47.0], [2.85, 9.99, 46.09], [0.19, 9.02, 45.56], [2.04, 8.79, 44.65], [1.21, 10.47, 43.7], [1.21, 7.56, 43.24], [7.36, 7.82, 42.29], [2.86, 10.01, 41.35], [0.2, 9.04, 40.88], [2.04, 8.79, 39.94], [1.21, 10.47, 38.99], [1.21, 7.56, 38.53], [7.36, 7.82, 37.58], [2.84, 10.0, 36.64], [0.15, 9.01, 36.09], [2.01, 8.77, 35.24], [1.2, 10.48, 34.26], [1.27, 7.65, 33.68], [7.36, 7.77, 32.8], [3.02, 10.37, 31.76]], "relaxed_positions_A": [[0.99, 2.22, 7.19], [2.99, 0.53, 8.06], [2.99, 5.28, 8.01], [1.0, 10.08, 9.19], [0.99, 4.04, 9.25], [2.99, 7.88, 10.17], [2.99, 1.49, 10.44], [0.99, 6.42, 11.27], [0.99, 11.21, 11.52], [2.99, 9.39, 12.34], [1.0, 3.57, 13.3], [2.99, 5.38, 14.08], [2.99, 0.63, 14.29], [1.0, 7.3, 15.18], [1.0, 2.0, 15.46], [2.99, 9.64, 16.18], [2.99, 4.33, 16.46], [1.0, 11.0, 17.35], [1.0, 6.26, 17.56], [2.99, 8.07, 18.34], [1.0, 2.25, 19.29], [2.99, 0.44, 20.07], [2.99, 5.18, 20.28], [1.0, 10.15, 21.17], [1.0, 3.82, 21.45], [2.99, 7.81, 22.17], [2.99, 1.49, 22.45], [1.0, 6.45, 23.34], [1.0, 11.2, 23.56], [2.99, 9.39, 24.33], [1.11, 3.72, 25.31], [3.16, 5.58, 26.27], [3.1, 0.73, 26.2], [1.15, 7.26, 27.19], [1.13, 2.32, 27.52], [3.2, 10.25, 27.83], [3.12, 4.18, 28.47], [1.24, 11.13, 29.32], [0.97, 6.15, 29.61], [2.82, 7.62, 30.77], [4.99, 2.22, 7.19], [6.98, 0.53, 8.06], [6.98, 5.28, 8.01], [4.99, 10.08, 9.19], [4.98, 4.04, 9.25], [6.98, 7.88, 10.17], [6.98, 1.49, 10.44], [4.99, 6.42, 11.27], [4.98, 11.21, 11.52], [6.99, 9.39, 12.34], [4.99, 3.57, 13.3], [6.99, 5.38, 14.08], [6.99, 0.63, 14.29], [4.99, 7.3, 15.18], [4.99, 2.0, 15.46], [6.99, 9.64, 16.18], [6.99, 4.33, 16.46], [4.99, 11.0, 17.35], [4.99, 6.26, 17.56], [6.99, 8.07, 18.34], [4.99, 2.25, 19.29], [6.99, 0.44, 20.07], [6.99, 5.18, 20.28], [4.99, 10.15, 21.17], [4.99, 3.82, 21.45], [6.99, 7.81, 22.17], [6.99, 1.49, 22.45], [4.99, 6.45, 23.34], [4.99, 11.2, 23.56], [6.99, 9.39, 24.33], [5.11, 3.61, 25.25], [7.08, 5.49, 26.19], [7.09, 0.75, 26.22], [5.08, 7.21, 27.64], [5.11, 2.26, 27.45], [7.16, 10.28, 27.85], [7.01, 4.11, 28.43], [5.18, 11.09, 29.44], [5.2, 6.67, 30.28], [7.44, 8.29, 30.15], [3.0, 7.3, 50.4], [4.66, 6.81, 49.38], [3.94, 8.67, 48.5], [3.91, 5.7, 47.87], [2.03, 5.9, 46.99], [5.5, 8.07, 46.07], [2.85, 7.1, 45.55], [4.69, 6.87, 44.63], [3.86, 8.55, 43.69], [3.86, 5.64, 43.22], [2.03, 5.9, 42.28], [5.52, 8.09, 41.34], [2.86, 7.12, 40.87], [4.69, 6.87, 39.92], [3.86, 8.55, 38.98], [3.86, 5.64, 38.51], [2.03, 5.9, 37.57], [5.5, 8.07, 36.66], [2.84, 7.08, 36.12], [4.71, 6.86, 35.23], [3.87, 8.62, 34.37], [4.0, 5.71, 33.73], [2.11, 5.85, 32.84], [5.35, 7.98, 32.07], [3.0, 1.49, 50.4], [4.66, 0.99, 49.38], [3.94, 2.86, 48.5], [3.91, 11.51, 47.87], [2.03, 0.08, 46.99], [5.5, 2.25, 46.07], [2.85, 1.28, 45.55], [4.69, 1.05, 44.63], [3.86, 2.73, 43.69], [3.86, 11.46, 43.22], [2.03, 0.08, 42.28], [5.52, 2.27, 41.34], [2.86, 1.3, 40.87], [4.69, 1.05, 39.92], [3.86, 2.73, 38.98], [3.86, 11.46, 38.51], [2.03, 0.08, 37.57], [5.51, 2.24, 36.67], [2.84, 1.29, 36.15], [4.69, 1.05, 35.25], [3.92, 2.76, 34.34], [3.9, 11.57, 33.77], [1.97, 0.08, 32.86], [5.68, 2.46, 31.77], [5.66, 5.36, 50.4], [7.32, 4.87, 49.38], [6.6, 6.73, 48.5], [6.57, 3.76, 47.87], [4.7, 3.96, 46.99], [0.18, 6.13, 46.07], [5.51, 5.16, 45.55], [7.35, 4.93, 44.63], [6.52, 6.61, 43.69], [6.52, 3.7, 43.22], [4.69, 3.96, 42.28], [0.2, 6.15, 41.34], [5.52, 5.18, 40.87], [7.35, 4.93, 39.92], [6.52, 6.61, 38.98], [6.52, 3.7, 38.51], [4.69, 3.96, 37.57], [0.19, 6.14, 36.66], [5.53, 5.15, 36.14], [7.39, 4.95, 35.21], [6.59, 6.7, 34.35], [6.61, 3.8, 33.73], [4.68, 3.86, 32.84], [0.25, 6.01, 32.0], [5.66, 11.18, 50.4], [7.32, 10.69, 49.38], [6.6, 0.92, 48.5], [6.57, 9.57, 47.87], [4.7, 9.78, 46.99], [0.18, 0.31, 46.07], [5.51, 10.98, 45.55], [7.35, 10.75, 44.63], [6.52, 0.79, 43.69], [6.52, 9.52, 43.22], [4.69, 9.77, 42.28], [0.2, 0.33, 41.34], [5.52, 11.0, 40.87], [7.35, 10.75, 39.92], [6.52, 0.79, 38.98], [6.52, 9.52, 38.51], [4.69, 9.77, 37.57], [0.18, 0.3, 36.64], [5.5, 10.95, 36.11], [7.33, 10.74, 35.19], [6.54, 0.84, 34.31], [6.56, 9.65, 33.59], [4.59, 9.74, 32.88], [0.31, 0.56, 31.82], [0.34, 3.43, 50.4], [2.0, 2.93, 49.38], [1.28, 4.79, 48.5], [1.24, 1.82, 47.87], [7.36, 2.02, 46.99], [2.84, 4.19, 46.07], [0.19, 3.22, 45.55], [2.03, 2.99, 44.63], [1.2, 4.67, 43.69], [1.2, 1.76, 43.22], [7.35, 2.02, 42.28], [2.86, 4.21, 41.34], [0.2, 3.24, 40.87], [2.03, 2.99, 39.92], [1.2, 4.67, 38.98], [1.2, 1.76, 38.51], [7.35, 2.02, 37.57], [2.85, 4.19, 36.67], [0.18, 3.22, 36.13], [2.04, 3.01, 35.23], [1.3, 4.75, 34.36], [1.27, 1.89, 33.73], [7.31, 1.99, 32.85], [2.99, 4.27, 31.86], [0.34, 9.24, 50.4], [2.0, 8.75, 49.38], [1.28, 10.61, 48.5], [1.24, 7.64, 47.87], [7.36, 7.84, 46.99], [2.84, 10.0, 46.07], [0.19, 9.04, 45.55], [2.03, 8.81, 44.63], [1.2, 10.49, 43.69], [1.2, 7.58, 43.22], [7.35, 7.84, 42.28], [2.86, 10.03, 41.34], [0.2, 9.06, 40.87], [2.03, 8.81, 39.92], [1.2, 10.49, 38.98], [1.2, 7.58, 38.51], [7.35, 7.84, 37.57], [2.83, 10.0, 36.65], [0.15, 9.03, 36.1], [2.01, 8.79, 35.23], [1.21, 10.52, 34.29], [1.26, 7.69, 33.7], [7.35, 7.75, 32.8], [3.0, 10.34, 31.79]], "largest_force_eV_per_A": 0.051}, "notes_on_the_results": {"warnings": ["In r²SCAN's narrower gaps the two crystals' bands overlap, so charge that passes between them may make the offsets too small."]}, "run_times": ["structure search with the learned potential PET-MAD and D3 (224 atoms): 1,235 s on 16 vCPUs (AMD EPYC).", "r²SCAN+rVV10 potentials and edges of a bulk crystal in our DFT code, 2 runs (6 to 20 atoms): 6 to 27 s each on 16 vCPUs (AMD EPYC, Intel Xeon).", "HSE06 band edges of a bulk crystal in our DFT code, 2 runs (6 to 20 atoms): 5 to 43 s each on 16 vCPUs (AMD EPYC).", "r²SCAN+rVV10 relaxation of a slab in our DFT code, 3 runs (80 to 224 atoms): 108 to 721 s each on 16 vCPUs (AMD EPYC).", "r²SCAN+rVV10 single point of a slab in our DFT code, 3 runs (80 to 224 atoms): 90 to 449 s each on 16 vCPUs (AMD EPYC, Intel Xeon)."]}